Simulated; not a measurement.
{"series": "On fluorides and fluorinated surfaces, a metal atom takes 1 NMe₃", "what_changes": "the surface", "about": "These values are gathered from the members' own records, and the series may have further members that aren't given here. A pair of members is compared in the methods that have both. The methods disagree on it if two put it in opposite orders, each by more than any stated margin, and it's otherwise too close to tell if one is within that margin. Signs are counted likewise. A percentage is null where the mean size is within the margin. Agreement between methods doesn't show that they're right.", "quantities": [{"quantity": "the energy to take up the last ligand, in eV", "methods_and_checks": ["A model of a step in thermal atomic layer etching. Materials and reagents are varied systematically, so this pair needn't be a known or workable etch. Each value is the energy of its equation's right side less the left, so a large positive one is a very unfavourable step. What isn't in square brackets is a gas. Each gas is the one written molecule, though some would condense or form dimers, as those of Al and Ga do strongly. Plane-wave PAW DFT, with no zero-point terms. Learned potentials proposed the structures, r²SCAN+rVV10 converged them, and any other method is a single point on those. RPBE has no dispersion term, so can put a state that dispersion binds, as it does a large adsorbed molecule, far too high. This sort of step hasn't been checked against measurements on surfaces. With two or more ligands on the atom, one search alone can miss a far lower form. "], "members": [{"member": "GaF₃(01-12) at its fivefold site", "note": "[surface] + NMe₃ → [Ga with 1 NMe₃]. NMe₃ is trimethylamine.", "r²SCAN+rVV10": -2.11, "HSE06-D3(BJ)": -1.86, "rev-vdW-DF2": -1.79, "RPBE": -0.52, "ωB97M-V": -2.07}, {"member": "InF₃(01-12)", "note": "[surface] + NMe₃ → [In with 1 NMe₃]. With 1 NMe₃, 1 of the surface's own F has gone to a new site, and that state's energy includes this, on which the methods can differ much. NMe₃ is trimethylamine.", "r²SCAN+rVV10": -1.23, "HSE06-D3(BJ)": -1.16, "rev-vdW-DF2": -1.14, "RPBE": -0.25, "ωB97M-V": -1.2}, {"member": "LaF₃(0001)", "note": "[surface] + NMe₃ → [La with 1 NMe₃]. NMe₃ is trimethylamine.", "r²SCAN+rVV10": -0.99, "HSE06-D3(BJ)": -1.0, "rev-vdW-DF2": -0.85, "RPBE": -0.02, "ωB97M-V": -1.02}, {"member": "LiF(100)", "note": "[surface] + NMe₃ → [Li with 1 NMe₃]. NMe₃ is trimethylamine.", "r²SCAN+rVV10": -0.58, "HSE06-D3(BJ)": -0.69, "rev-vdW-DF2": -0.48, "RPBE": 0.11, "ωB97M-V": -0.58}, {"member": "MgF₂(110)", "note": "[surface] + NMe₃ → [Mg with 1 NMe₃]. NMe₃ is trimethylamine.", "r²SCAN+rVV10": -1.42, "HSE06-D3(BJ)": -1.37, "rev-vdW-DF2": -1.21, "RPBE": -0.29, "ωB97M-V": -1.42}, {"member": "ScF₃(100) at its fivefold site", "note": "[surface] + NMe₃ → [Sc with 1 NMe₃]. NMe₃ is trimethylamine. Its own record lists a doubt.", "r²SCAN+rVV10": -1.79, "HSE06-D3(BJ)": -1.7, "rev-vdW-DF2": -1.52, "RPBE": -0.54, "ωB97M-V": -1.81}, {"member": "SnF₄(001)", "note": "[surface] + NMe₃ → [Sn with 1 NMe₃]. NMe₃ is trimethylamine.", "r²SCAN+rVV10": -1.93, "HSE06-D3(BJ)": -1.6, "rev-vdW-DF2": -1.95, "RPBE": -0.93, "ωB97M-V": -1.9}, {"member": "ZnF₂(110)", "note": "[surface] + NMe₃ → [Zn with 1 NMe₃]. NMe₃ is trimethylamine.", "r²SCAN+rVV10": -1.75, "HSE06-D3(BJ)": -1.53, "rev-vdW-DF2": -1.51, "RPBE": -0.41, "ωB97M-V": -1.71}, {"member": "fluorinated bixbyite In₂O₃(111), with 3.4 F per nm²", "note": "[surface] + NMe₃ → [In with 1 NMe₃]. NMe₃ is trimethylamine. By a learned potential, the surface with 1 NMe₃ on its In atom is metastable by about 0.3 eV.", "r²SCAN+rVV10": -0.86, "HSE06-D3(BJ)": -0.72, "rev-vdW-DF2": -0.64, "RPBE": 0.43, "ωB97M-V": -0.85}, {"member": "fluorinated monoclinic HfO₂(-111), with 18.3 F per nm²", "note": "[surface] + NMe₃ → [Hf with 1 NMe₃]. It starts from a rebuilt surface, 1.19 eV below the prepared one in r²SCAN+rVV10, in which the Hf atom has already come out onto the surface, 6.3 Å from its site, and has 6 F as neighbours. An O and an F have also traded sites 8 Å from that atom, which gives 0.2 eV of that gain. With 1 NMe₃, 1 of the surface's own O has changed site. That state's energy includes this, on which the methods can differ much. NMe₃ is trimethylamine. The whole face can rebuild to a lower form. Its own record lists a doubt.", "r²SCAN+rVV10": -1.77, "HSE06-D3(BJ)": -1.59, "rev-vdW-DF2": -1.36, "RPBE": 0.06, "ωB97M-V": -1.79}, {"member": "fluorinated monoclinic ZrO₂(-111), with 18.0 F per nm²", "note": "[surface] + NMe₃ → [Zr with 1 NMe₃]. It starts from a rebuilt surface, 0.85 eV below the prepared one in r²SCAN+rVV10, in which the Zr atom has already come out onto the surface, 6.4 Å from its site, and has 6 F as neighbours. An O and an F have also traded sites 8 Å from that atom, which gives 0.2 eV of that gain. With 1 NMe₃, 1 of the surface's own O has changed site. That state's energy includes this, on which the methods can differ much. NMe₃ is trimethylamine. The whole face can rebuild to a lower form. Its own record lists a doubt.", "r²SCAN+rVV10": -1.66, "HSE06-D3(BJ)": -1.61, "rev-vdW-DF2": -1.33, "RPBE": 0.05, "ωB97M-V": -1.76}, {"member": "fluorinated rutile SnO₂(110), with 9.3 F per nm²", "note": "[surface] + NMe₃ → [Sn with 1 NMe₃]. With 1 NMe₃, 1 of the surface's own F has gone to a new site, and that state's energy includes this, on which the methods can differ much. NMe₃ is trimethylamine. By a learned potential, the surface with 1 NMe₃ on its Sn atom is metastable by about 1.0 eV. Its own record lists a doubt.", "r²SCAN+rVV10": -0.47, "HSE06-D3(BJ)": -0.33, "rev-vdW-DF2": -0.27, "RPBE": 1.14, "ωB97M-V": -0.47}, {"member": "fluorinated wurtzite ZnO(10-10), with 11.9 F per nm²", "note": "[surface] + NMe₃ → [Zn with 1 NMe₃]. With 1 NMe₃, 1 of the surface's own O has changed site. That state's energy includes this, on which the methods can differ much. With 1 NMe₃, the Zn atom has moved 4.7 Å from its site, and is already partly removed. NMe₃ is trimethylamine. The whole face can rebuild to a lower form.", "r²SCAN+rVV10": -1.86, "HSE06-D3(BJ)": -1.49, "rev-vdW-DF2": -1.41, "RPBE": -0.21, "ωB97M-V": -1.82}, {"member": "fluorinated α-Al₂O₃(0001), with 10.2 F per nm²", "note": "[surface] + NMe₃ → [Al with 1 NMe₃]. It starts from a rebuilt surface, 0.97 eV below the prepared one in r²SCAN+rVV10, in which the Al atom has moved 5.5 Å and has 3 F and 3 O as neighbours. With 1 NMe₃, 1 of the surface's own F has gone to a new site, and that state's energy includes this, on which the methods can differ much. NMe₃ is trimethylamine. By a learned potential, the surface with 1 NMe₃ on its Al atom is metastable by about 0.5 eV. Its own record lists a doubt.", "r²SCAN+rVV10": -1.63, "HSE06-D3(BJ)": -1.6, "rev-vdW-DF2": -1.46, "RPBE": -0.64, "ωB97M-V": -1.64}, {"member": "fluorinated α-Al₂O₃(0001), with 15.3 F per nm²", "note": "One of its states wasn't found as a sound minimum, though it may have one."}, {"member": "fluorinated β-Ga₂O₃(010), with 11.6 F per nm²", "note": "[surface] + NMe₃ → [Ga with 1 NMe₃]. NMe₃ is trimethylamine. The whole face can rebuild to a lower form.", "r²SCAN+rVV10": -1.92, "HSE06-D3(BJ)": -1.78, "rev-vdW-DF2": -1.66, "RPBE": -0.6, "ωB97M-V": -1.89}, {"member": "α-AlF₃(01-12) at its fivefold site", "note": "[surface] + NMe₃ → [Al with 1 NMe₃]. NMe₃ is trimethylamine.", "r²SCAN+rVV10": -1.9, "HSE06-D3(BJ)": -1.71, "rev-vdW-DF2": -1.6, "RPBE": -0.36, "ωB97M-V": -1.89}, {"member": "α-AlF₃(01-12) at its sixfold site", "note": "[surface] + NMe₃ → [Al with 1 NMe₃]. With 1 NMe₃, 1 of the surface's own F has gone to a new site, and that state's energy includes this, on which the methods can differ much. NMe₃ is trimethylamine. By a learned potential, the surface with 1 NMe₃ on its Al atom is metastable by about 0.3 eV.", "r²SCAN+rVV10": -1.72, "HSE06-D3(BJ)": -1.54, "rev-vdW-DF2": -1.48, "RPBE": -0.35, "ωB97M-V": -1.72}, {"member": "α-AlF₃(01-12) with one added AlF₃ unit", "note": "[surface] + NMe₃ → [Al with 1 NMe₃]. NMe₃ is trimethylamine. By a learned potential, the surface with 1 NMe₃ on its Al atom is metastable by about 0.5 eV.", "r²SCAN+rVV10": -1.23, "HSE06-D3(BJ)": -1.21, "rev-vdW-DF2": -1.24, "RPBE": -0.79, "ωB97M-V": -1.27}, {"member": "β-ZrF₄(100)", "note": "[surface] + NMe₃ → [Zr with 1 NMe₃]. NMe₃ is trimethylamine.", "r²SCAN+rVV10": -1.79, "HSE06-D3(BJ)": -1.63, "rev-vdW-DF2": -1.52, "RPBE": -0.48, "ωB97M-V": -1.78}, {"member": "β-ZrF₄(100) with one added ZrF₄ unit", "note": "[surface] + NMe₃ → [Zr with 1 NMe₃]. It starts from a rebuilt surface, 0.06 eV below the prepared one in r²SCAN+rVV10, in which the Zr atom has 6 F as neighbours. HSE06-D3(BJ), rev-vdW-DF2 and above all RPBE put the prepared surface below the rebuilt one, which shifts their values wherever only one side is rebuilt. NMe₃ is trimethylamine.", "r²SCAN+rVV10": -1.51, "HSE06-D3(BJ)": -1.55, "rev-vdW-DF2": -1.48, "RPBE": -1.21, "ωB97M-V": -1.47}], "agreement": {"margin": 0.03, "all methods but RPBE": {"on_each_member's_sign": {"agree": 20, "disagree": 0}, "on_each_pair's_order": {"agree": 147, "disagree": 22, "too_close_to_tell": 21}}, "all methods": {"on_each_member's_sign": {"agree": 14, "disagree": 5, "too_close_to_tell": 1}, "on_each_pair's_order": {"agree": 113, "disagree": 61, "too_close_to_tell": 16}}, "HSE06-D3(BJ) against r²SCAN+rVV10": {"on_each_member's_sign": {"agree": 20, "disagree": 0}, "on_each_pair's_order": {"agree": 155, "disagree": 13, "too_close_to_tell": 22}, "mean_difference": 0.122, "mean_absolute_difference_as_percent_of_the_mean_size": 9.2, "mean_absolute_difference_in_changes_between_members_as_percent_of_their_mean_size": 26.9}, "rev-vdW-DF2 against r²SCAN+rVV10": {"on_each_member's_sign": {"agree": 20, "disagree": 0}, "on_each_pair's_order": {"agree": 161, "disagree": 11, "too_close_to_tell": 18}, "mean_difference": 0.211, "mean_absolute_difference_as_percent_of_the_mean_size": 14.2, "mean_absolute_difference_in_changes_between_members_as_percent_of_their_mean_size": 28.6}, "ωB97M-V against r²SCAN+rVV10": {"on_each_member's_sign": {"agree": 20, "disagree": 0}, "on_each_pair's_order": {"agree": 174, "disagree": 2, "too_close_to_tell": 14}, "mean_difference": 0.003, "mean_absolute_difference_as_percent_of_the_mean_size": 1.7, "mean_absolute_difference_in_changes_between_members_as_percent_of_their_mean_size": 7.2}, "RPBE against r²SCAN+rVV10": {"on_each_member's_sign": {"agree": 14, "disagree": 5, "too_close_to_tell": 1}, "on_each_pair's_order": {"agree": 125, "disagree": 52, "too_close_to_tell": 13}, "mean_difference": 1.22, "mean_absolute_difference_as_percent_of_the_mean_size": 80.7, "mean_absolute_difference_in_changes_between_members_as_percent_of_their_mean_size": 90.6}}}, {"quantity": "the energy for the atom to leave with its ligands, in eV", "methods_and_checks": ["A model of a step in thermal atomic layer etching. Materials and reagents are varied systematically, so this pair needn't be a known or workable etch. Each value is the energy of its equation's right side less the left, so a large positive one is a very unfavourable step. What isn't in square brackets is a gas. Each gas is the one written molecule, though some would condense or form dimers, as those of Al and Ga do strongly. Plane-wave PAW DFT, with no zero-point terms. Learned potentials proposed the structures, r²SCAN+rVV10 converged them, and any other method is a single point on those. RPBE has no dispersion term, so can put a state that dispersion binds, as it does a large adsorbed molecule, far too high. This sort of step hasn't been checked against measurements on surfaces. With two or more ligands on the atom, one search alone can miss a far lower form. "], "members": [{"member": "GaF₃(01-12) at its fivefold site", "note": "[Ga with 1 NMe₃] → [vacancy] + GaF₃(NMe₃). In r²SCAN+rVV10 the vacancy can heal by 1.1 eV.", "r²SCAN+rVV10": 4.83, "HSE06-D3(BJ)": 4.21, "rev-vdW-DF2": 3.73, "RPBE": 1.45, "ωB97M-V": 4.66}, {"member": "InF₃(01-12)", "note": "[In with 1 NMe₃] → [vacancy] + InF₃(NMe₃). With 1 NMe₃, 1 of the surface's own F has gone to a new site, and that state's energy includes this, on which the methods can differ much.", "r²SCAN+rVV10": 4.28, "HSE06-D3(BJ)": 3.89, "rev-vdW-DF2": 3.38, "RPBE": 1.54, "ωB97M-V": 4.11}, {"member": "LaF₃(0001)", "note": "[La with 1 NMe₃] → [vacancy] + LaF₃(NMe₃).", "r²SCAN+rVV10": 6.13, "HSE06-D3(BJ)": 5.78, "rev-vdW-DF2": 5.11, "RPBE": 2.41, "ωB97M-V": 6.37}, {"member": "LiF(100)", "note": "[Li with 1 NMe₃] → [vacancy] + LiF(NMe₃).", "r²SCAN+rVV10": 3.87, "HSE06-D3(BJ)": 4.01, "rev-vdW-DF2": 3.44, "RPBE": 2.44, "ωB97M-V": 3.76}, {"member": "MgF₂(110)", "note": "[Mg with 1 NMe₃] → [vacancy] + MgF₂(NMe₃). In r²SCAN+rVV10 the vacancy can heal by 1.0 eV.", "r²SCAN+rVV10": 6.25, "HSE06-D3(BJ)": 5.99, "rev-vdW-DF2": 5.4, "RPBE": 3.67, "ωB97M-V": 6.05}, {"member": "ScF₃(100) at its fivefold site", "note": "[Sc with 1 NMe₃] → [vacancy] + ScF₃(NMe₃). In r²SCAN+rVV10 the vacancy can heal by 0.5 eV. Its own record lists a doubt.", "r²SCAN+rVV10": 5.1, "HSE06-D3(BJ)": 5.58, "rev-vdW-DF2": 4.7, "RPBE": 3.9, "ωB97M-V": 5.21}, {"member": "SnF₄(001)", "note": "[Sn with 1 NMe₃] → [vacancy] + SnF₄(NMe₃).", "r²SCAN+rVV10": 4.84, "HSE06-D3(BJ)": 4.19, "rev-vdW-DF2": 3.8, "RPBE": 1.5, "ωB97M-V": 4.64}, {"member": "ZnF₂(110)", "note": "[Zn with 1 NMe₃] → [vacancy] + ZnF₂(NMe₃). In r²SCAN+rVV10 the vacancy can heal by 0.7 eV.", "r²SCAN+rVV10": 4.63, "HSE06-D3(BJ)": 4.08, "rev-vdW-DF2": 3.65, "RPBE": 1.6, "ωB97M-V": 4.47}, {"member": "fluorinated bixbyite In₂O₃(111), with 3.4 F per nm²", "note": "[In with 1 NMe₃] → [vacancy] + InF₃(NMe₃). By a learned potential, the surface with 1 NMe₃ on its In atom is metastable by about 0.3 eV.", "r²SCAN+rVV10": 5.7, "HSE06-D3(BJ)": 5.21, "rev-vdW-DF2": 4.57, "RPBE": 2.24, "ωB97M-V": 5.76}, {"member": "fluorinated monoclinic HfO₂(-111), with 18.3 F per nm²", "note": "[Hf with 1 NMe₃] → [vacancy] + HfF₄(NMe₃). It starts from a rebuilt surface, 1.19 eV below the prepared one in r²SCAN+rVV10, in which the Hf atom has already come out onto the surface, 6.3 Å from its site, and has 6 F as neighbours. An O and an F have also traded sites 8 Å from that atom, which gives 0.2 eV of that gain. With 1 NMe₃, 1 of the surface's own O has changed site. That state's energy includes this, on which the methods can differ much. The whole face can rebuild to a lower form. Its own record lists a doubt.", "r²SCAN+rVV10": 3.24, "HSE06-D3(BJ)": 3.02, "rev-vdW-DF2": 2.44, "RPBE": 0.34, "ωB97M-V": 3.36}, {"member": "fluorinated monoclinic ZrO₂(-111), with 18.0 F per nm²", "note": "[Zr with 1 NMe₃] → [vacancy] + ZrF₄(NMe₃). It starts from a rebuilt surface, 0.85 eV below the prepared one in r²SCAN+rVV10, in which the Zr atom has already come out onto the surface, 6.4 Å from its site, and has 6 F as neighbours. An O and an F have also traded sites 8 Å from that atom, which gives 0.2 eV of that gain. With 1 NMe₃, 1 of the surface's own O has changed site. That state's energy includes this, on which the methods can differ much. The whole face can rebuild to a lower form. Its own record lists a doubt.", "r²SCAN+rVV10": 3.08, "HSE06-D3(BJ)": 2.97, "rev-vdW-DF2": 2.37, "RPBE": 0.27, "ωB97M-V": 3.24}, {"member": "fluorinated rutile SnO₂(110), with 9.3 F per nm²", "note": "[Sn with 1 NMe₃] → [vacancy] + SnF₄(NMe₃). With 1 NMe₃, 1 of the surface's own F has gone to a new site, and that state's energy includes this, on which the methods can differ much. By a learned potential, the surface with 1 NMe₃ on its Sn atom is metastable by about 1.0 eV. Its own record lists a doubt.", "r²SCAN+rVV10": 4.78, "HSE06-D3(BJ)": 4.62, "rev-vdW-DF2": 3.54, "RPBE": 0.63, "ωB97M-V": 4.9}, {"member": "fluorinated wurtzite ZnO(10-10), with 11.9 F per nm²", "note": "[Zn with 1 NMe₃] → [vacancy] + ZnF₂(NMe₃). With 1 NMe₃, 1 of the surface's own O has changed site. That state's energy includes this, on which the methods can differ much. With 1 NMe₃, the Zn atom has moved 4.7 Å from its site, and is already partly removed. Around the vacancy, 1 of the surface's own O has changed site. That state's energy includes this, on which the methods can differ much. The whole face can rebuild to a lower form.", "r²SCAN+rVV10": 3.47, "HSE06-D3(BJ)": 3.05, "rev-vdW-DF2": 2.66, "RPBE": 0.99, "ωB97M-V": 3.4}, {"member": "fluorinated α-Al₂O₃(0001), with 10.2 F per nm²", "note": "[Al with 1 NMe₃] → [vacancy] + AlF₃(NMe₃). It starts from a rebuilt surface, 0.97 eV below the prepared one in r²SCAN+rVV10, in which the Al atom has moved 5.5 Å and has 3 F and 3 O as neighbours. With 1 NMe₃, 1 of the surface's own F has gone to a new site, and that state's energy includes this, on which the methods can differ much. By a learned potential, the surface with 1 NMe₃ on its Al atom is metastable by about 0.5 eV. Its own record lists a doubt.", "r²SCAN+rVV10": 3.96, "HSE06-D3(BJ)": 3.88, "rev-vdW-DF2": 3.45, "RPBE": 1.99, "ωB97M-V": 3.88}, {"member": "fluorinated α-Al₂O₃(0001), with 15.3 F per nm²", "note": "One of its states wasn't found as a sound minimum, though it may have one."}, {"member": "fluorinated β-Ga₂O₃(010), with 11.6 F per nm²", "note": "[Ga with 1 NMe₃] → [vacancy] + GaF₃(NMe₃). In r²SCAN+rVV10 the vacancy can heal by 1.2 eV. The whole face can rebuild to a lower form.", "r²SCAN+rVV10": 4.86, "HSE06-D3(BJ)": 4.25, "rev-vdW-DF2": 3.85, "RPBE": 1.46, "ωB97M-V": 4.83}, {"member": "α-AlF₃(01-12) at its fivefold site", "note": "[Al with 1 NMe₃] → [vacancy] + AlF₃(NMe₃). In r²SCAN+rVV10 the vacancy can heal by 0.7 eV.", "r²SCAN+rVV10": 5.47, "HSE06-D3(BJ)": 4.94, "rev-vdW-DF2": 4.46, "RPBE": 2.1, "ωB97M-V": 5.3}, {"member": "α-AlF₃(01-12) at its sixfold site", "note": "[Al with 1 NMe₃] → [vacancy] + AlF₃(NMe₃). With 1 NMe₃, 1 of the surface's own F has gone to a new site, and that state's energy includes this, on which the methods can differ much. By a learned potential, the surface with 1 NMe₃ on its Al atom is metastable by about 0.3 eV. In r²SCAN+rVV10 the vacancy can heal by 0.8 eV.", "r²SCAN+rVV10": 5.36, "HSE06-D3(BJ)": 4.84, "rev-vdW-DF2": 4.39, "RPBE": 2.17, "ωB97M-V": 5.18}, {"member": "α-AlF₃(01-12) with one added AlF₃ unit", "note": "[Al with 1 NMe₃] → [vacancy] + AlF₃(NMe₃). By a learned potential, the surface with 1 NMe₃ on its Al atom is metastable by about 0.5 eV.", "r²SCAN+rVV10": 2.62, "HSE06-D3(BJ)": 2.4, "rev-vdW-DF2": 2.19, "RPBE": 1.1, "ωB97M-V": 2.53}, {"member": "β-ZrF₄(100)", "note": "[Zr with 1 NMe₃] → [vacancy] + ZrF₄(NMe₃).", "r²SCAN+rVV10": 4.0, "HSE06-D3(BJ)": 3.62, "rev-vdW-DF2": 3.03, "RPBE": 0.56, "ωB97M-V": 4.05}, {"member": "β-ZrF₄(100) with one added ZrF₄ unit", "note": "[Zr with 1 NMe₃] → [vacancy] + ZrF₄(NMe₃). It starts from a rebuilt surface, 0.06 eV below the prepared one in r²SCAN+rVV10, in which the Zr atom has 6 F as neighbours. HSE06-D3(BJ), rev-vdW-DF2 and above all RPBE put the prepared surface below the rebuilt one, which shifts their values wherever only one side is rebuilt.", "r²SCAN+rVV10": 2.38, "HSE06-D3(BJ)": 1.97, "rev-vdW-DF2": 1.64, "RPBE": -0.23, "ωB97M-V": 2.37}], "agreement": {"margin": 0.03, "all methods but RPBE": {"on_each_member's_sign": {"agree": 20, "disagree": 0}, "on_each_pair's_order": {"agree": 173, "disagree": 13, "too_close_to_tell": 4}}, "all methods": {"on_each_member's_sign": {"agree": 19, "disagree": 1}, "on_each_pair's_order": {"agree": 142, "disagree": 44, "too_close_to_tell": 4}}, "HSE06-D3(BJ) against r²SCAN+rVV10": {"on_each_member's_sign": {"agree": 20, "disagree": 0}, "on_each_pair's_order": {"agree": 175, "disagree": 10, "too_close_to_tell": 5}, "mean_difference": -0.318, "mean_absolute_difference_as_percent_of_the_mean_size": 8.5, "mean_absolute_difference_in_changes_between_members_as_percent_of_their_mean_size": 23.5}, "rev-vdW-DF2 against r²SCAN+rVV10": {"on_each_member's_sign": {"agree": 20, "disagree": 0}, "on_each_pair's_order": {"agree": 178, "disagree": 8, "too_close_to_tell": 4}, "mean_difference": -0.853, "mean_absolute_difference_as_percent_of_the_mean_size": 19.2, "mean_absolute_difference_in_changes_between_members_as_percent_of_their_mean_size": 21.7}, "ωB97M-V against r²SCAN+rVV10": {"on_each_member's_sign": {"agree": 20, "disagree": 0}, "on_each_pair's_order": {"agree": 182, "disagree": 4, "too_close_to_tell": 4}, "mean_difference": -0.039, "mean_absolute_difference_as_percent_of_the_mean_size": 2.8, "mean_absolute_difference_in_changes_between_members_as_percent_of_their_mean_size": 12.2}, "RPBE against r²SCAN+rVV10": {"on_each_member's_sign": {"agree": 19, "disagree": 1}, "on_each_pair's_order": {"agree": 147, "disagree": 39, "too_close_to_tell": 4}, "mean_difference": -2.84, "mean_absolute_difference_as_percent_of_the_mean_size": 63.8, "mean_absolute_difference_in_changes_between_members_as_percent_of_their_mean_size": 69.2}}}, {"quantity": "the energy of the whole removal from this site, in eV", "methods_and_checks": ["A model of a step in thermal atomic layer etching. Materials and reagents are varied systematically, so this pair needn't be a known or workable etch. Each value is the energy of its equation's right side less the left, so a large positive one is a very unfavourable step. What isn't in square brackets is a gas. Each gas is the one written molecule, though some would condense or form dimers, as those of Al and Ga do strongly. Plane-wave PAW DFT, with no zero-point terms. Learned potentials proposed the structures, r²SCAN+rVV10 converged them, and any other method is a single point on those. RPBE has no dispersion term, so can put a state that dispersion binds, as it does a large adsorbed molecule, far too high. This sort of step hasn't been checked against measurements on surfaces. With two or more ligands on the atom, one search alone can miss a far lower form. "], "members": [{"member": "GaF₃(01-12) at its fivefold site", "note": "[surface] + NMe₃ → [vacancy] + GaF₃(NMe₃). In r²SCAN+rVV10 the vacancy can heal by 1.1 eV.", "r²SCAN+rVV10": 2.72, "HSE06-D3(BJ)": 2.35, "rev-vdW-DF2": 1.94, "RPBE": 0.93, "ωB97M-V": 2.58}, {"member": "InF₃(01-12)", "note": "[surface] + NMe₃ → [vacancy] + InF₃(NMe₃).", "r²SCAN+rVV10": 3.05, "HSE06-D3(BJ)": 2.73, "rev-vdW-DF2": 2.24, "RPBE": 1.29, "ωB97M-V": 2.91}, {"member": "LaF₃(0001)", "note": "[surface] + NMe₃ → [vacancy] + LaF₃(NMe₃).", "r²SCAN+rVV10": 5.15, "HSE06-D3(BJ)": 4.78, "rev-vdW-DF2": 4.25, "RPBE": 2.39, "ωB97M-V": 5.35}, {"member": "LiF(100)", "note": "[surface] + NMe₃ → [vacancy] + LiF(NMe₃).", "r²SCAN+rVV10": 3.29, "HSE06-D3(BJ)": 3.32, "rev-vdW-DF2": 2.97, "RPBE": 2.55, "ωB97M-V": 3.19}, {"member": "MgF₂(110)", "note": "[surface] + NMe₃ → [vacancy] + MgF₂(NMe₃). In r²SCAN+rVV10 the vacancy can heal by 1.0 eV.", "r²SCAN+rVV10": 4.83, "HSE06-D3(BJ)": 4.62, "rev-vdW-DF2": 4.19, "RPBE": 3.38, "ωB97M-V": 4.62}, {"member": "ScF₃(100) at its fivefold site", "note": "[surface] + NMe₃ → [vacancy] + ScF₃(NMe₃). In r²SCAN+rVV10 the vacancy can heal by 0.5 eV. Its own record lists a doubt.", "r²SCAN+rVV10": 3.31, "HSE06-D3(BJ)": 3.89, "rev-vdW-DF2": 3.18, "RPBE": 3.36, "ωB97M-V": 3.4}, {"member": "SnF₄(001)", "note": "[surface] + NMe₃ → [vacancy] + SnF₄(NMe₃).", "r²SCAN+rVV10": 2.91, "HSE06-D3(BJ)": 2.59, "rev-vdW-DF2": 1.85, "RPBE": 0.57, "ωB97M-V": 2.74}, {"member": "ZnF₂(110)", "note": "[surface] + NMe₃ → [vacancy] + ZnF₂(NMe₃). In r²SCAN+rVV10 the vacancy can heal by 0.7 eV.", "r²SCAN+rVV10": 2.88, "HSE06-D3(BJ)": 2.55, "rev-vdW-DF2": 2.14, "RPBE": 1.2, "ωB97M-V": 2.76}, {"member": "fluorinated bixbyite In₂O₃(111), with 3.4 F per nm²", "note": "[surface] + NMe₃ → [vacancy] + InF₃(NMe₃).", "r²SCAN+rVV10": 4.84, "HSE06-D3(BJ)": 4.49, "rev-vdW-DF2": 3.93, "RPBE": 2.68, "ωB97M-V": 4.91}, {"member": "fluorinated monoclinic HfO₂(-111), with 18.3 F per nm²", "note": "[surface] + NMe₃ → [vacancy] + HfF₄(NMe₃). It starts from a rebuilt surface, 1.19 eV below the prepared one in r²SCAN+rVV10, in which the Hf atom has already come out onto the surface, 6.3 Å from its site, and has 6 F as neighbours. An O and an F have also traded sites 8 Å from that atom, which gives 0.2 eV of that gain. The whole face can rebuild to a lower form. Its own record lists a doubt.", "r²SCAN+rVV10": 1.48, "HSE06-D3(BJ)": 1.42, "rev-vdW-DF2": 1.08, "RPBE": 0.4, "ωB97M-V": 1.57}, {"member": "fluorinated monoclinic ZrO₂(-111), with 18.0 F per nm²", "note": "[surface] + NMe₃ → [vacancy] + ZrF₄(NMe₃). It starts from a rebuilt surface, 0.85 eV below the prepared one in r²SCAN+rVV10, in which the Zr atom has already come out onto the surface, 6.4 Å from its site, and has 6 F as neighbours. An O and an F have also traded sites 8 Å from that atom, which gives 0.2 eV of that gain. The whole face can rebuild to a lower form. Its own record lists a doubt.", "r²SCAN+rVV10": 1.43, "HSE06-D3(BJ)": 1.35, "rev-vdW-DF2": 1.04, "RPBE": 0.31, "ωB97M-V": 1.48}, {"member": "fluorinated rutile SnO₂(110), with 9.3 F per nm²", "note": "[surface] + NMe₃ → [vacancy] + SnF₄(NMe₃). Its own record lists a doubt.", "r²SCAN+rVV10": 4.31, "HSE06-D3(BJ)": 4.28, "rev-vdW-DF2": 3.26, "RPBE": 1.77, "ωB97M-V": 4.43}, {"member": "fluorinated wurtzite ZnO(10-10), with 11.9 F per nm²", "note": "[surface] + NMe₃ → [vacancy] + ZnF₂(NMe₃). Around the vacancy, 1 of the surface's own O has changed site. That state's energy includes this, on which the methods can differ much. The whole face can rebuild to a lower form.", "r²SCAN+rVV10": 1.61, "HSE06-D3(BJ)": 1.56, "rev-vdW-DF2": 1.26, "RPBE": 0.78, "ωB97M-V": 1.59}, {"member": "fluorinated α-Al₂O₃(0001), with 10.2 F per nm²", "note": "[surface] + NMe₃ → [vacancy] + AlF₃(NMe₃). It starts from a rebuilt surface, 0.97 eV below the prepared one in r²SCAN+rVV10, in which the Al atom has moved 5.5 Å and has 3 F and 3 O as neighbours. Its own record lists a doubt.", "r²SCAN+rVV10": 2.33, "HSE06-D3(BJ)": 2.28, "rev-vdW-DF2": 1.99, "RPBE": 1.36, "ωB97M-V": 2.24}, {"member": "fluorinated α-Al₂O₃(0001), with 15.3 F per nm²", "note": "[surface] + NMe₃ → [vacancy] + AlF₃(NMe₃). Its own record lists a doubt.", "r²SCAN+rVV10": 2.73, "HSE06-D3(BJ)": 2.6, "rev-vdW-DF2": 2.11, "RPBE": 0.94, "ωB97M-V": 2.61}, {"member": "fluorinated β-Ga₂O₃(010), with 11.6 F per nm²", "note": "[surface] + NMe₃ → [vacancy] + GaF₃(NMe₃). In r²SCAN+rVV10 the vacancy can heal by 1.2 eV. The whole face can rebuild to a lower form.", "r²SCAN+rVV10": 2.94, "HSE06-D3(BJ)": 2.47, "rev-vdW-DF2": 2.19, "RPBE": 0.86, "ωB97M-V": 2.94}, {"member": "α-AlF₃(01-12) at its fivefold site", "note": "[surface] + NMe₃ → [vacancy] + AlF₃(NMe₃). In r²SCAN+rVV10 the vacancy can heal by 0.7 eV.", "r²SCAN+rVV10": 3.57, "HSE06-D3(BJ)": 3.23, "rev-vdW-DF2": 2.86, "RPBE": 1.73, "ωB97M-V": 3.4}, {"member": "α-AlF₃(01-12) at its sixfold site", "note": "[surface] + NMe₃ → [vacancy] + AlF₃(NMe₃). In r²SCAN+rVV10 the vacancy can heal by 0.8 eV.", "r²SCAN+rVV10": 3.63, "HSE06-D3(BJ)": 3.3, "rev-vdW-DF2": 2.91, "RPBE": 1.82, "ωB97M-V": 3.46}, {"member": "α-AlF₃(01-12) with one added AlF₃ unit", "note": "[surface] + NMe₃ → [vacancy] + AlF₃(NMe₃).", "r²SCAN+rVV10": 1.39, "HSE06-D3(BJ)": 1.19, "rev-vdW-DF2": 0.95, "RPBE": 0.31, "ωB97M-V": 1.26}, {"member": "β-ZrF₄(100)", "note": "[surface] + NMe₃ → [vacancy] + ZrF₄(NMe₃).", "r²SCAN+rVV10": 2.22, "HSE06-D3(BJ)": 1.99, "rev-vdW-DF2": 1.51, "RPBE": 0.07, "ωB97M-V": 2.27}, {"member": "β-ZrF₄(100) with one added ZrF₄ unit", "note": "[surface] + NMe₃ → [vacancy] + ZrF₄(NMe₃). It starts from a rebuilt surface, 0.06 eV below the prepared one in r²SCAN+rVV10, in which the Zr atom has 6 F as neighbours. HSE06-D3(BJ), rev-vdW-DF2 and above all RPBE put the prepared surface below the rebuilt one, which shifts their values wherever only one side is rebuilt.", "r²SCAN+rVV10": 0.87, "HSE06-D3(BJ)": 0.43, "rev-vdW-DF2": 0.16, "RPBE": -1.45, "ωB97M-V": 0.89}], "agreement": {"margin": 0.03, "all methods but RPBE": {"on_each_member's_sign": {"agree": 21, "disagree": 0}, "on_each_pair's_order": {"agree": 191, "disagree": 14, "too_close_to_tell": 5}}, "all methods": {"on_each_member's_sign": {"agree": 20, "disagree": 1}, "on_each_pair's_order": {"agree": 171, "disagree": 32, "too_close_to_tell": 7}}, "HSE06-D3(BJ) against r²SCAN+rVV10": {"on_each_member's_sign": {"agree": 21, "disagree": 0}, "on_each_pair's_order": {"agree": 197, "disagree": 6, "too_close_to_tell": 7}, "mean_difference": -0.194, "mean_absolute_difference_as_percent_of_the_mean_size": 8.6, "mean_absolute_difference_in_changes_between_members_as_percent_of_their_mean_size": 17.0}, "rev-vdW-DF2 against r²SCAN+rVV10": {"on_each_member's_sign": {"agree": 21, "disagree": 0}, "on_each_pair's_order": {"agree": 196, "disagree": 8, "too_close_to_tell": 6}, "mean_difference": -0.642, "mean_absolute_difference_as_percent_of_the_mean_size": 21.9, "mean_absolute_difference_in_changes_between_members_as_percent_of_their_mean_size": 20.9}, "ωB97M-V against r²SCAN+rVV10": {"on_each_member's_sign": {"agree": 21, "disagree": 0}, "on_each_pair's_order": {"agree": 201, "disagree": 0, "too_close_to_tell": 9}, "mean_difference": -0.0424, "mean_absolute_difference_as_percent_of_the_mean_size": 3.7, "mean_absolute_difference_in_changes_between_members_as_percent_of_their_mean_size": 9.8}, "RPBE against r²SCAN+rVV10": {"on_each_member's_sign": {"agree": 20, "disagree": 1}, "on_each_pair's_order": {"agree": 175, "disagree": 28, "too_close_to_tell": 7}, "mean_difference": -1.63, "mean_absolute_difference_as_percent_of_the_mean_size": 55.8, "mean_absolute_difference_in_changes_between_members_as_percent_of_their_mean_size": 56.8}}}, {"quantity": "the energy of the whole removal from the bulk crystal, in eV", "methods_and_checks": ["A model of a step in thermal atomic layer etching. Materials and reagents are varied systematically, so this pair needn't be a known or workable etch. Each value is the energy of its equation's right side less the left, so a large positive one is a very unfavourable step. What isn't in square brackets is a gas. Each gas is the one written molecule, though some would condense or form dimers, as those of Al and Ga do strongly. Plane-wave PAW DFT, with no zero-point terms. Learned potentials proposed the structures, r²SCAN+rVV10 converged them, and any other method is a single point on those. RPBE has no dispersion term, so can put a state that dispersion binds, as it does a large adsorbed molecule, far too high. This sort of step hasn't been checked against measurements on surfaces. With two or more ligands on the atom, one search alone can miss a far lower form. "], "members": [{"member": "GaF₃(01-12) at its fivefold site", "note": "[Ga's share of the crystal] + NMe₃ → GaF₃(NMe₃). It doesn't depend on the face.", "r²SCAN+rVV10": 0.89, "HSE06-D3(BJ)": 0.65, "rev-vdW-DF2": 0.42, "RPBE": -0.21, "ωB97M-V": 0.79}, {"member": "InF₃(01-12)", "note": "[In's share of the crystal] + NMe₃ → InF₃(NMe₃). It doesn't depend on the face.", "r²SCAN+rVV10": 1.86, "HSE06-D3(BJ)": 1.65, "rev-vdW-DF2": 1.33, "RPBE": 0.75, "ωB97M-V": 1.74}, {"member": "LaF₃(0001)", "note": "[La's share of the crystal] + NMe₃ → LaF₃(NMe₃). It doesn't depend on the face.", "r²SCAN+rVV10": 3.41, "HSE06-D3(BJ)": 3.31, "rev-vdW-DF2": 2.86, "RPBE": 1.73, "ωB97M-V": 3.58}, {"member": "LiF(100)", "note": "[Li's share of the crystal] + NMe₃ → LiF(NMe₃). It doesn't depend on the face.", "r²SCAN+rVV10": 2.13, "HSE06-D3(BJ)": 2.22, "rev-vdW-DF2": 1.91, "RPBE": 1.63, "ωB97M-V": 2.05}, {"member": "MgF₂(110)", "note": "[Mg's share of the crystal] + NMe₃ → MgF₂(NMe₃). It doesn't depend on the face.", "r²SCAN+rVV10": 3.0, "HSE06-D3(BJ)": 2.91, "rev-vdW-DF2": 2.59, "RPBE": 2.05, "ωB97M-V": 2.85}, {"member": "ScF₃(100) at its fivefold site", "note": "[Sc's share of the crystal] + NMe₃ → ScF₃(NMe₃). It doesn't depend on the face. Its own record lists a doubt.", "r²SCAN+rVV10": 2.04, "HSE06-D3(BJ)": 2.06, "rev-vdW-DF2": 1.67, "RPBE": 1.27, "ωB97M-V": 2.1}, {"member": "SnF₄(001)", "note": "[Sn's share of the crystal] + NMe₃ → SnF₄(NMe₃). It doesn't depend on the face.", "r²SCAN+rVV10": 0.48, "HSE06-D3(BJ)": 0.29, "rev-vdW-DF2": 0.04, "RPBE": -0.6, "ωB97M-V": 0.41}, {"member": "ZnF₂(110)", "note": "[Zn's share of the crystal] + NMe₃ → ZnF₂(NMe₃). It doesn't depend on the face.", "r²SCAN+rVV10": 1.7, "HSE06-D3(BJ)": 1.54, "rev-vdW-DF2": 1.21, "RPBE": 0.64, "ωB97M-V": 1.64}, {"member": "α-AlF₃(01-12) at its fivefold site", "note": "[Al's share of the crystal] + NMe₃ → AlF₃(NMe₃). It doesn't depend on the face.", "r²SCAN+rVV10": 1.31, "HSE06-D3(BJ)": 1.13, "rev-vdW-DF2": 0.93, "RPBE": 0.31, "ωB97M-V": 1.19}, {"member": "α-AlF₃(01-12) at its sixfold site", "note": "[Al's share of the crystal] + NMe₃ → AlF₃(NMe₃). It doesn't depend on the face.", "r²SCAN+rVV10": 1.31, "HSE06-D3(BJ)": 1.13, "rev-vdW-DF2": 0.93, "RPBE": 0.31, "ωB97M-V": 1.19}, {"member": "α-AlF₃(01-12) with one added AlF₃ unit", "note": "[Al's share of the crystal] + NMe₃ → AlF₃(NMe₃). It doesn't depend on the face.", "r²SCAN+rVV10": 1.31, "HSE06-D3(BJ)": 1.13, "rev-vdW-DF2": 0.93, "RPBE": 0.31, "ωB97M-V": 1.19}, {"member": "β-ZrF₄(100)", "note": "[Zr's share of the crystal] + NMe₃ → ZrF₄(NMe₃). It doesn't depend on the face.", "r²SCAN+rVV10": 1.36, "HSE06-D3(BJ)": 1.17, "rev-vdW-DF2": 0.83, "RPBE": -0.2, "ωB97M-V": 1.4}, {"member": "β-ZrF₄(100) with one added ZrF₄ unit", "note": "[Zr's share of the crystal] + NMe₃ → ZrF₄(NMe₃). It doesn't depend on the face.", "r²SCAN+rVV10": 1.36, "HSE06-D3(BJ)": 1.17, "rev-vdW-DF2": 0.83, "RPBE": -0.2, "ωB97M-V": 1.4}], "agreement": {"margin": 0.03, "all methods but RPBE": {"on_each_member's_sign": {"agree": 13, "disagree": 0}, "on_each_pair's_order": {"agree": 67, "disagree": 7, "too_close_to_tell": 4}}, "all methods": {"on_each_member's_sign": {"agree": 9, "disagree": 4}, "on_each_pair's_order": {"agree": 64, "disagree": 8, "too_close_to_tell": 6}}, "HSE06-D3(BJ) against r²SCAN+rVV10": {"on_each_member's_sign": {"agree": 13, "disagree": 0}, "on_each_pair's_order": {"agree": 74, "disagree": 0, "too_close_to_tell": 4}, "mean_difference": -0.138, "mean_absolute_difference_as_percent_of_the_mean_size": 9.1, "mean_absolute_difference_in_changes_between_members_as_percent_of_their_mean_size": 11.0}, "rev-vdW-DF2 against r²SCAN+rVV10": {"on_each_member's_sign": {"agree": 13, "disagree": 0}, "on_each_pair's_order": {"agree": 68, "disagree": 6, "too_close_to_tell": 4}, "mean_difference": -0.437, "mean_absolute_difference_as_percent_of_the_mean_size": 25.6, "mean_absolute_difference_in_changes_between_members_as_percent_of_their_mean_size": 11.7}, "ωB97M-V against r²SCAN+rVV10": {"on_each_member's_sign": {"agree": 13, "disagree": 0}, "on_each_pair's_order": {"agree": 73, "disagree": 1, "too_close_to_tell": 4}, "mean_difference": -0.0485, "mean_absolute_difference_as_percent_of_the_mean_size": 5.6, "mean_absolute_difference_in_changes_between_members_as_percent_of_their_mean_size": 11.7}, "RPBE against r²SCAN+rVV10": {"on_each_member's_sign": {"agree": 9, "disagree": 4}, "on_each_pair's_order": {"agree": 65, "disagree": 7, "too_close_to_tell": 6}, "mean_difference": -1.11, "mean_absolute_difference_as_percent_of_the_mean_size": 64.8, "mean_absolute_difference_in_changes_between_members_as_percent_of_their_mean_size": 40.2}}}]}